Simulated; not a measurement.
{"property": "binding of a point defect to a dislocation", "host": "Ta", "host_structure": "bcc", "dislocation": "⟨100⟩ edge dislocation", "burgers_vector": "⟨100⟩, 3.28 Å long", "line": "⟨011⟩", "glide_plane": "{011}", "defect": "Mo in place of Ta", "series": ["Substitutes for Ta, and its vacancy, at the ⟨100⟩ edge dislocation in Ta, by defect", "Mo in place of Ta at the dislocations of Ta, by dislocation", "Substitutional Mo at the ⟨100⟩ edge dislocation in bcc elements, by host"], "definition": "The defect's energy in the perfect crystal less that at its best place found at the core, each over the same cell without it, so that a positive value means attraction. The defect is defined by the atoms added and removed, and may take any shape.", "cell": "A periodic cell of 408 atoms, 9.3 Å long along the line, has two straight dislocations of opposite sign. Each lies 19 Å from the nearest other, and the cell was strained to cancel its mean normal stresses across the line, which leaves shear stresses of up to 0.1 GPa. One dislocation takes the defect.", "method": "Plane-wave PAW DFT in our DFT code, at 0 K, with no vibrations or spin–orbit coupling. Every run has a cutoff of 330 eV (the middle of its fade, and below the program's default for many elements), with our DFT code's larger frozen core for Ta, and Gaussian smearing of 0.25 eV. PBEsol relaxed the structures, at its own lattice. The values in r²SCAN and RPBE are single points on those, scaled to each one's own volume. Each supercell's energy follows our DFT code's search for lower electronic states, magnetic ones included. The reference is a perfect supercell of 252 atoms with the same length along the line. Forces are under 0.02 eV/Å, with the atoms over 11 Å across the line from the defect held, on a 1×1×2 k-mesh that is shifted by a quarter step. Half-shifted meshes of 2×2×7 and 3×3×7 in the two cells, run from the same moments with no new search, change PBEsol's binding by +0.00 eV, which is added to each method's value. They also decide between places within 0.08 eV.", "search": "At the core the learned potential PET-MAD made 47 relaxations, from unlike sites and from random leaps. DFT relaxed 4 structures: the lowest of those and some sites picked for their strain or bonding. The perfect crystal was searched likewise, with 1 in DFT.", "known_errors": "This kind of calculation narrowly missed its check against measurements. r²SCAN gave 9 of 13 bindings within a factor of 1.5 (median error 18%), while H in Al, N in Fe, O in Ta and Ag in Al were 36 to 70% too weak. Differences between like cases had 13 of 16 signs right, but a median error of 53%, where 50% was allowed. That covers only the hosts Al, Fe, Ni, Cu, Ag, Ta and W. In a test with embedded-atom potentials, this cell bound a vacancy 25% more strongly in W and 1% more strongly in Fe than a cell over twice as wide. In 5 DFT repeats, a line at least half as long again changed the binding by 0.015 eV (3%) on average. In 11 random cases, a search twice as wide and from another seed changed none by over 0.03 eV (3%). On nine bindings in Al, Cu, Mo and W, eight of them in smaller cells, r²SCAN in VASP differed by 0.012 eV (2%) on average, and by at most 0.035 eV (9%). On 27 in Al, Nb and Ta it differed by 0.029 eV (4%) on average, and most for Fe, whose moments differed too: by 0.12 eV (14%) in Ta, and by 0.23 eV in Nb, where our DFT code found no binding. In 58 tests of r²SCAN, PBEsol and RPBE on small cells, these settings gave forces within 0.5% of those at 600 eV with the default cores.", "binding_energy_eV": {"PBEsol": 0.2, "r²SCAN": 0.17, "RPBE": 0.21}, "agreement": "All find attraction. They span 0.04 eV, or 21% of their mean size.", "by_place": {"about": "PBEsol's binding at each unlike place that it relaxed, on the relaxations' mesh, plus the finer meshes' change of the best place's binding. So the other rows can be 0.1 eV off.", "columns": ["x from the core's middle (Å)", "y", "the clean site's volume (% over the crystal's)", "nearest atoms", "binding (eV)"], "rows": [[0.3, -1.2, -9.6, "11 Ta at 2.60–3.19 Å", 0.2], [-1.0, -1.0, -3.0, "11 Ta at 2.66–3.27 Å", 0.14], [-13.6, -0.2, 0.0, "14 Ta at 2.78–3.32 Å", -0.01, "between the dislocations"], [1.1, 1.6, 23.6, "6 Ta at 2.52–3.07 Å", -0.58]]}, "structures_in_PBEsol": {"about": "Of the main states. Atoms are given in Å from the guest, with z along the line, and at the core y normal to {011}. The crystal's nearest neighbours are 2.84 Å apart. A Löwdin charge depends on its basis, and suits only a comparison of the two places.", "clean_core": {"atoms_unlike_the_crystal's_by_common_neighbour_analysis_in_4.64_ang_of_line": {"other": 10}}, "at_the_core": {"ang_from_the_core's_middle": 1.2, "side": "the extra half-plane's (compressed)", "clean_site's_Voronoi_volume_percent_over_the_crystal's": -9.6, "nearest_atoms": "11 Ta at 2.60–3.19 Å", "ang_off_its_site": 0.04, "host_atoms_that_moved_over_0.3_bonds": 0, "Lowdin_charge_e": 0.02, "moment_added_to_the_cell_muB": 0.0, "atoms": ["Mo 0.00 0.00 0.00", "Ta -1.52 -2.10 0.00", "Ta 0.43 2.59 -0.01", "Ta 1.62 -2.10 0.00", "Ta -1.34 0.25 -2.28", "Ta -1.34 0.25 2.28", "Ta 1.43 0.34 2.26", "Ta 1.43 0.34 -2.26", "Ta -2.80 0.57 0.00", "Ta 2.93 0.51 0.00", "Ta 0.06 -2.18 2.33", "Ta 0.06 -2.18 -2.33", "Ta -2.12 2.85 -2.32", "Ta -2.12 2.85 2.33"]}, "in_the_perfect_crystal": {"nearest_atoms": "14 Ta at 2.79–3.31 Å", "ang_off_its_site": 0.0, "host_atoms_that_moved_over_0.3_bonds": 0, "Lowdin_charge_e": 0.08, "moment_added_to_the_cell_muB": 0.0, "atoms": ["Mo 0.00 0.00 0.00", "Ta 1.61 -2.27 0.00", "Ta -1.61 2.27 0.00", "Ta -1.61 -2.28 0.00", "Ta 1.61 2.28 0.00", "Ta -1.61 0.00 -2.28", "Ta 1.61 0.00 2.28", "Ta 1.61 0.00 -2.28", "Ta -1.61 0.00 2.28", "Ta -3.31 0.00 0.00", "Ta 0.00 -2.34 -2.34", "Ta 3.31 0.00 0.00", "Ta 0.00 2.34 2.34", "Ta 0.00 2.34 -2.34", "Ta 0.00 -2.34 2.34"]}}, "run_times": ["PBEsol relaxation of the host alone in the dipole's cell, with a search for lower electronic states, in our DFT code (408 atoms): 94 s on one H100.", "a search of a defect's sites and shapes, with the learned potential PET-MAD, 2 runs (252 to 408 atoms): 104 to 206 s each on 16 vCPUs (AMD EPYC).", "PBEsol relaxation of the defect in the dipole's cell, with a search for lower electronic states, in our DFT code, 4 runs (408 atoms): 88 to 97 s each on one H100.", "PBEsol single point of the host alone in the dipole's cell, on a finer mesh, in our DFT code (408 atoms): 31 s on one H100.", "PBEsol single point of the defect in the dipole's cell, on a finer mesh, in our DFT code, 2 runs (408 atoms): 29 to 30 s each on one H100.", "r²SCAN single point of the defect in the dipole's cell, with a search for lower electronic states, in our DFT code (408 atoms): 132 s on one H100.", "r²SCAN single point of the host alone in the dipole's cell, with a search for lower electronic states, in our DFT code (408 atoms): 131 s on one H100.", "RPBE single point of the defect in the dipole's cell, with a search for lower electronic states, in our DFT code (408 atoms): 74 s on one H100.", "RPBE single point of the host alone in the dipole's cell, with a search for lower electronic states, in our DFT code (408 atoms): 87 s on one H100.", "PBEsol relaxation of the host alone in the perfect supercell, with a search for lower electronic states, in our DFT code (252 atoms): 33 s on one H100.", "PBEsol relaxation of the defect in the perfect supercell, with a search for lower electronic states, in our DFT code (252 atoms): 36 s on one H100.", "PBEsol single point of the host alone in the perfect supercell, on a finer mesh, in our DFT code (252 atoms): 27 s on one H100.", "PBEsol single point of the defect in the perfect supercell, on a finer mesh, in our DFT code (252 atoms): 24 s on one H100.", "r²SCAN single point of the defect in the perfect supercell, with a search for lower electronic states, in our DFT code (252 atoms): 55 s on one H100.", "r²SCAN single point of the host alone in the perfect supercell, with a search for lower electronic states, in our DFT code (252 atoms): 57 s on one H100.", "RPBE single point of the defect in the perfect supercell, with a search for lower electronic states, in our DFT code (252 atoms): 32 s on one H100.", "RPBE single point of the host alone in the perfect supercell, with a search for lower electronic states, in our DFT code (252 atoms): 38 s on one H100."]}